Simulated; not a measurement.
{"formula": "FrPdH2", "space_group": "Cmcm", "property": "relaxed structure and formation energy", "method": {"name": "r²SCAN", "program": "dft", "known_error": "On compounds other than oxides and halides in our tests, it missed measured formation enthalpies by 0.06 eV per atom and volumes by 1.6% on average."}, "notes": ["A learned potential took the relaxation's first steps, and DFT finished it. No distortion of lower symmetry was looked for, except any that an order of spins or orbitals brings, so the crystal may be unstable against one.", "The values with spin–orbit coupling rest on a further run, with no atom moved. All the others leave it out.", "The hull is built from a list of measured and predicted phases of these elements, in the same method. Most of those were relaxed by a learned potential and then loosely by DFT, which in a few left the potential's cell as it was.", "The states at the Fermi level are averaged over about 0.1 eV.", "The formation energy leaves out zero-point energy, which matters with so much hydrogen.", "Our list of phases has no other structure of this formula, so none was compared.", "Nearly all the compounds of Fr from which the hull is built are copies of like elements' compounds, so a missing competing phase is likelier than usual.", "Francium has no stable isotope, so this crystal is radioactive."], "structure": {"cell": {"a": 5.894, "b": 11.618, "c": 5.449}, "sites": [["Fr", "4c", 0, 0.1527, 0.25], ["Pd", "4c", 0, 0.4945, 0.25], ["H", "8f", 0, 0.404, 0.5042]], "relaxed_in": "r²SCAN", "before_relaxation": {"source": "a guess, made by putting other elements into another crystal's structure, with its cell estimated from like compounds, by learned potentials and a fit to DFT's volumes", "space_group": "Cmcm", "cell": {"a": 5.913, "b": 11.59, "c": 5.415}, "sites": [["Fr", "4c", 0, 0.1513, 0.25], ["Pd", "4c", 0, 0.4932, 0.25], ["H", "8f", 0, 0.4, 0.5055]]}}, "values": {"formation_energy_eV_per_atom": -0.295, "energy_above_hull_meV_per_atom": 0, "band_gap_eV": 0.0, "states_at_fermi_level_per_eV_per_atom": 0.15, "unenhanced_sommerfeld_coefficient_mJ_per_K2_per_mol_of_atoms": 0.35, "density_g_per_cm3": 5.9, "volume_Å3_per_atom": 23.32, "magnetic_order": "none", "formation_energy_with_spin_orbit_eV_per_atom": -0.297, "band_gap_with_spin_orbit_eV": 0.0, "states_at_fermi_level_with_spin_orbit_per_eV_per_atom": 0.15, "dimensions_of_bonding": 3, "is_polar": false, "nearest_neighbours_Å": {"Pd–H": 1.74, "Fr–H": 3.23}, "neighbours": {"Fr": "6 H (2 at 3.23 and 4 at 3.30 Å)", "Pd": "4 H (2 at 1.74 and 2 at 1.78 Å) and 2 Pd at 2.73 Å (Pd–Pd–Pd 175°) [PdH₄ square, angles 79 to 106°]", "H": "2 Pd at 1.74 and 1.78 Å (101° apart) and 3 Fr (1 at 3.23 and 2 at 3.30 Å)"}, "shortest_distances_of_other_pairs_Å": {"Fr–Pd": 3.47}, "lowest_mixture_of_other_formulas": [{"formula": "Fr2PdH4", "space_group": "P4_2/mnm", "share_of_atoms": 0.875, "formation_energy_eV_per_atom": -0.31, "structure_is_by_analogy": true}, {"formula": "Pd", "share_of_atoms": 0.125}], "energy_above_that_mixture_meV_per_atom": -24}, "notes_on_the_results": {"notes": ["Through its 4 H, Pd shares edges with 2 Pd. That count leaves out Fr.", "The formation energy is relative to bcc Fr (a calculated form, as the solid has never been made), fcc Pd (ferromagnetic in r²SCAN, unlike the real metal; the moments lower that metal by about 10 meV per Pd atom) and H₂ molecules.", "The relaxed crystal is itself among the listed phases, one built by analogy with a form of CsPdH₂.", "No moments survive from a start with parallel spins.", "It has no gap, as the valence and conduction bands overlap, by at least 0.57 eV.", "With spin–orbit coupling it has no gap, as the valence and conduction bands overlap by at least 0.59 eV. Without it there is none, as they overlap by at least 0.57 eV. The two overlaps come from different k-points, so a change in them needn't all be the coupling's."]}, "run_times": {"relaxation_and_ground_state": ["The learned potential PET-MAD, first guess at the structure, which DFT may not use (8 atoms): 12 s on 4 vCPUs (AMD EPYC).", "r²SCAN single point, 4 runs (8 atoms): from 17 s (200 k-points, light settings) to 48 s (504 k-points) on 4 vCPUs (Intel Xeon), summing to 2.3 min.", "r²SCAN relaxation, 2 runs (8 atoms): 19 s (240 k-points, 3 steps) and 34 s (200 k-points, 8 steps) on 16 vCPUs (Intel Xeon).", "r²SCAN single point with band energies, 2 runs (8 atoms, 256 k-points): 17 s (bands at 211 k-points) and 30 s (bands at 677 k-points) on 16 vCPUs (Intel Xeon).", "r²SCAN single point with band energies, 2 runs (8 atoms, 256 k-points): 34 s (bands at 20 k-points) and 40 s (bands at 32 k-points) on 4 vCPUs (Intel Xeon).", "r²SCAN single point with density of states (8 atoms, 90 k-points, 720-point k-mesh for the density of states): 36 s on 4 vCPUs (Intel Xeon).", "r²SCAN+SOC single point with density of states (8 atoms, 90 k-points, 720-point k-mesh for the density of states): 80 s on 16 vCPUs (Intel Xeon).", "r²SCAN+SOC single point with band energies (8 atoms, 90 k-points, bands at 13 k-points): 30 s on 16 vCPUs (Intel Xeon).", "Together these used 73 vCPU-minutes."]}}